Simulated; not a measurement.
{"material": "P-4m2 HgCdTe₂(001) [zincblende (100)] on P4/nmm SrHBr(001)", "family": "junctions of semiconductors and insulators", "design": {"substrate": "SrHBr", "film": "HgCdTe2", "fit": 1}, "method": "One abrupt interface between two stoichiometric slabs in vacuum, at 0 K, with the film strained to the substrate. Indices are on the axes of each space group's standard setting. Each crystal was relaxed beforehand in r²SCAN+rVV10 in VASP. The learned potential PET-MAD ranked its faces and endings, and with D3 chose the arrangement, and but for magnetic metals and some other magnets set the film's thinning and inner displacements and each slab's far face, which DFT holds as they are. r²SCAN+rVV10 in our DFT code (PAW, 480 eV, dipole correction) relaxed up to 6 Å on each side of the interface, and the same atoms of each slab alone, for up to three pairs of endings. The values are those of the pair with the highest work of separation less the cost of its two cuts, which is the potential's less what the bare slabs gain in DFT. Band edges are those of the unstrained bulk crystals in HSE06, plus any spin–orbit shift from r²SCAN in VASP, lined up by the atoms' potentials in each slab's middle, and followed to the interface along any field there.", "check_against_measurements": {"summary": "The valence offsets were compared with published measurements on 103 pairs, whatever face was measured, and the conduction offsets on 40, many of them derived from measured gaps. They were 0.91 and 0.93 eV off (root mean square). Half of the valence offsets were within 0.38 eV, but 19 missed by over 1 eV, and the worst by 3.9 eV. Sorted afterwards, those with a face that is said to be made neutral by a partly filled plane, or with a warning of a field, did no better than predicting no change, and those with a gap of over 6 eV were about 1.2 eV off. The work and the dipole are unchecked. About a fifth of the library was added after this comparison: most of its magnets, ordered alloys and semimetals, every crystal of over 24 atoms, and those with Pr, Nd or a noble gas.", "properties": {"valence offset": {"bar": "missed, with a mean error in a change of 0.92 eV, against a bar of 0.35 and 1.76 for predicting no change", "least_change_taken_as_resolved": "0.95 eV"}, "conduction offset": {"bar": "missed, with a mean error in a change of 0.70 eV, against a bar of 0.35 and 1.42 for predicting no change", "least_change_taken_as_resolved": "0.95 eV"}}}, "warnings": ["Spin–orbit coupling may close or invert HgCdTe₂'s gap, which these edges don't allow for, so they may be out by a few tenths of an eV.", "Under this face, HgCdTe₂'s ordered cell has planes with unlike shares of Hg and Cd, where a random alloy's are alike. So its bare levels and the values belong to this ordering and ending, and needn't be the alloy's.", "HgCdTe₂ is a small ordered cell, which stands for a crystal whose mixed atoms are usually disordered. Its gap and band edges may differ from a random one's by a few tenths of an eV.", "Nothing tests how far the two crystals would react in time, or whether this interface could be grown. Other faces, endings or oxygen contents can give very different values."], "caution": "Some of these results are doubtful; see the notes after them.", "substrate": {"formula": "SrHBr", "space_group": "P4/nmm", "lattice_lengths_A": [4.213, 4.213, 7.243], "face": "(001)", "cells_in_the_ending": 1, "outer_planes_before_relaxing": "Br, Sr at 1.2 Å, H₂ at 2.5 Å", "on_the_relaxed_bare_face": "each element's outermost atom lies at a depth of 0.0 Å for Br, 1.3 Å for Sr and 2.6 Å for H", "hse06_gap_eV": 4.78, "r2scan_rvv10_gap_without_spin_orbit_coupling_eV": 4.16, "spin_orbit_coupling_included": true, "bare_ionisation_energy_eV": 6.95, "bare_electron_affinity_eV": 2.17}, "film": {"formula": "HgCdTe2", "space_group": "P-4m2", "lattice_lengths_A": [4.609, 4.609, 6.555], "face": "(001)", "cells_in_the_ending": 2, "outer_planes_before_relaxing": "Hg, Te₂ at 1.6 Å", "on_the_relaxed_bare_face": "each element's outermost atom lies at a depth of 0.0 Å for Hg, 0.1 Å for Te and 1.7 Å for Cd", "note": "The lattice lengths are the unstrained crystal's, and the bare levels the strained film's.", "hse06_gap_eV": 0.43, "r2scan_rvv10_gap_without_spin_orbit_coupling_eV": 0.29, "spin_orbit_coupling_included": true, "bare_ionisation_energy_eV": 5.12, "bare_electron_affinity_eV": 4.68}, "fit": "4 cells of HgCdTe₂(001) on 5 of SrHBr(001), with [010] along [120], in 88.8 Å² and 154 atoms; the film is strained by +2.2% and +2.2% in the plane and −3.3% along its normal", "values": {"valence_offset_eV": 1.86, "conduction_offset_eV": -2.48, "work_of_separation_J_per_m2": 0.17, "shortest_distance_across_A": 3.41, "interface_dipole_eV": 0.04, "alignment": "straddling (type I), with the lower conduction edge in HgCdTe₂ and the higher valence edge in HgCdTe₂"}, "standard_errors": {}, "definitions": {"valence_offset_eV": "The film's valence edge less the substrate's.", "conduction_offset_eV": "The film's conduction edge less the substrate's.", "work_of_separation_J_per_m2": "The energy to part the interface into two relaxed slabs, with the film still strained.", "shortest_distance_across_A": "The shortest distance between an atom of the substrate and one of the film.", "interface_dipole_eV": "How far joining raises the film's levels against the substrate's, from where a common vacuum level puts them."}, "search": ["the learned potential PET-MAD, with D3's dispersion, relaxed 32 placings, and has a work of separation of 0.17 J/m² for this one", "SrHBr ends, before relaxing and in one cell of its face, in Br, Sr at 1.2 Å, H₂ at 2.5 Å", "HgCdTe₂(001) is made neutral by a partly filled outer plane, and ends, before relaxing and in 2 cells of its face, in Hg, Te₂ at 1.6 Å", "HgCdTe₂'s indices are on its ordered cell's axes, and its (001) is the (100) face of its parent zincblende"], "other_endings": [], "bonding": "shortest distance across 3.41 Å (Hg–Br, the film's atom first); contacts within 1.17 times their covalent radii and 0.7 Å of both atoms' shortest: none", "structure": {"cell_A": [[4.213, 8.426, 0.0], [-8.426, 4.213, 0.0], [0.0, 0.0, 60.48]], "symbols": "Br Sr H H Sr Br Br Sr H H Sr Br Br Sr H H Sr Br Br Sr H H Sr Br Br Sr H H Sr Br Br Sr H H Sr Br Br Sr H H Sr Br Br Sr H H Sr Br Br Sr H H Sr Br Br Sr H H Sr Br Br Sr H H Sr Br Br Sr H H Sr Br Br Sr H H Sr Br Br Sr H H Sr Br Br Sr H H Sr Br Hg Te Te Cd Cd Te Te Hg Hg Te Te Cd Cd Te Te Hg Hg Te Te Cd Cd Te Te Hg Hg Te Te Cd Cd Te Te Hg Hg Te Te Cd Cd Te Te Hg Hg Te Te Cd Cd Te Te Hg Hg Te Te Cd Cd Te Te Hg Hg Te Te Cd Cd Te Te Hg", "substrate_atoms": 90, "positions_from_the_learned_potential_A": [[-2.11, 4.22, 7.49], [-4.21, 6.32, 8.77], [-4.21, 4.22, 10.1], [-2.11, 6.32, 10.1], [-2.11, 4.22, 11.45], [-4.21, 6.32, 12.63], [-2.11, 4.21, 14.83], [-4.21, 6.32, 15.99], [-4.21, 4.21, 17.35], [-2.11, 6.32, 17.35], [-2.11, 4.21, 18.71], [-4.21, 6.32, 19.87], [-2.11, 4.21, 22.07], [-4.23, 6.32, 23.27], [-4.22, 4.19, 24.56], [-2.12, 6.33, 24.55], [-2.11, 4.22, 25.86], [-4.23, 6.28, 27.02], [-2.11, 8.43, 7.49], [-4.21, 10.53, 8.77], [-4.21, 8.43, 10.1], [-2.11, 10.53, 10.1], [-2.11, 8.43, 11.45], [-4.21, 10.53, 12.63], [-2.11, 8.43, 14.83], [-4.21, 10.53, 15.99], [-4.21, 8.43, 17.35], [-2.11, 10.53, 17.35], [-2.11, 8.43, 18.71], [-4.21, 10.53, 19.87], [-2.11, 8.43, 22.07], [-4.22, 10.54, 23.25], [-4.22, 8.45, 24.58], [-2.12, 10.53, 24.59], [-2.12, 8.42, 25.91], [-4.21, 10.5, 27.23], [-6.32, 4.22, 7.49], [0.0, 2.11, 8.77], [-8.42, 4.22, 10.1], [-6.32, 6.32, 10.1], [-6.33, 4.22, 11.45], [-0.0, 2.11, 12.63], [-6.32, 4.21, 14.83], [-0.0, 2.11, 15.99], [0.0, 0.0, 17.35], [-6.32, 6.32, 17.35], [-6.32, 4.21, 18.71], [-0.0, 2.11, 19.87], [-6.32, 4.21, 22.07], [0.01, 2.1, 23.27], [-4.21, 12.63, 24.62], [-6.33, 6.32, 24.58], [-6.31, 4.19, 25.97], [0.05, 2.16, 27.1], [2.11, 4.22, 7.49], [0.0, 6.32, 8.77], [0.0, 4.22, 10.1], [2.1, 6.32, 10.1], [2.1, 4.22, 11.45], [0.0, 6.32, 12.63], [-6.32, 8.43, 14.83], [0.0, 6.32, 15.99], [-0.0, 4.21, 17.35], [2.11, 6.32, 17.35], [-6.32, 8.43, 18.71], [0.0, 6.32, 19.87], [-6.32, 8.43, 22.07], [0.01, 6.33, 23.27], [0.01, 4.22, 24.57], [2.12, 6.34, 24.6], [2.11, 4.23, 25.93], [-0.06, 6.34, 27.07], [2.11, 8.43, 7.49], [-4.21, 2.11, 8.77], [0.0, 8.43, 10.1], [-2.11, 2.11, 10.1], [2.1, 8.43, 11.45], [-4.21, 2.11, 12.63], [2.11, 8.43, 14.83], [-4.21, 2.11, 15.99], [-0.0, 8.43, 17.35], [-2.11, 2.11, 17.35], [2.11, 8.43, 18.71], [-4.21, 2.11, 19.87], [2.11, 8.43, 22.07], [0.0, 10.52, 23.26], [0.01, 8.43, 24.58], [-2.09, 2.09, 24.58], [2.12, 8.43, 26.01], [0.03, 10.5, 27.1], [1.79, 7.27, 52.99], [-0.56, 8.46, 52.88], [-4.27, 10.31, 52.89], [-5.57, 8.33, 51.23], [-1.36, 6.22, 51.23], [-3.47, 7.27, 49.65], [-5.57, 3.07, 49.65], [1.8, 7.27, 48.06], [-2.41, 9.38, 48.06], [-0.3, 8.33, 46.46], [-4.52, 10.43, 46.46], [-5.57, 8.33, 44.89], [-1.36, 6.22, 44.89], [-3.46, 7.27, 43.31], [-5.57, 3.06, 43.31], [1.8, 7.27, 41.72], [-2.41, 9.38, 41.72], [-0.3, 8.33, 40.13], [-4.52, 10.43, 40.13], [-5.57, 8.33, 38.55], [-1.36, 6.22, 38.55], [-3.46, 7.27, 36.97], [-5.57, 3.06, 36.97], [1.8, 7.27, 35.38], [-2.41, 9.38, 35.38], [-0.29, 8.38, 33.77], [-4.52, 10.42, 33.78], [-5.51, 8.26, 32.25], [-1.25, 6.22, 32.23], [-3.46, 7.08, 30.6], [-5.52, 3.46, 30.5], [-2.39, 9.48, 30.44], [-4.53, 5.16, 52.99], [-6.88, 6.35, 52.88], [-2.16, 3.99, 52.89], [-3.46, 2.01, 51.23], [-7.68, 4.11, 51.23], [-1.36, 0.95, 49.65], [0.75, 5.18, 49.65], [-4.52, 5.17, 48.06], [-0.3, 3.06, 48.06], [-6.62, 6.22, 46.46], [-2.41, 4.11, 46.46], [-3.46, 2.01, 44.89], [-7.68, 4.11, 44.89], [-1.36, 0.95, 43.31], [0.75, 5.17, 43.31], [-4.52, 5.17, 41.72], [-0.3, 3.06, 41.72], [-6.62, 6.22, 40.13], [-2.41, 4.11, 40.13], [-3.46, 2.01, 38.55], [-7.68, 4.11, 38.55], [-1.36, 0.95, 36.97], [0.75, 5.17, 36.97], [-4.52, 5.17, 35.38], [-0.3, 3.06, 35.38], [-6.66, 6.18, 33.78], [-2.4, 4.12, 33.76], [-3.53, 2.08, 32.15], [-7.79, 4.12, 32.18], [2.59, 9.09, 30.49], [0.94, 5.28, 30.57], [-0.33, 2.97, 30.45]], "relaxed_positions_A": [[-2.11, 4.22, 7.49], [-4.21, 6.32, 8.77], [-4.21, 4.22, 10.1], [-2.11, 6.32, 10.1], [-2.11, 4.22, 11.45], [-4.21, 6.32, 12.63], [-2.11, 4.21, 14.83], [-4.21, 6.32, 15.99], [-4.21, 4.21, 17.35], [-2.11, 6.32, 17.35], [-2.11, 4.21, 18.71], [-4.21, 6.32, 19.87], [-2.11, 4.21, 22.07], [-4.22, 6.32, 23.24], [-4.22, 4.19, 24.55], [-2.11, 6.32, 24.54], [-2.11, 4.21, 25.87], [-4.23, 6.29, 27.03], [-2.11, 8.43, 7.49], [-4.21, 10.53, 8.77], [-4.21, 8.43, 10.1], [-2.11, 10.53, 10.1], [-2.11, 8.43, 11.45], [-4.21, 10.53, 12.63], [-2.11, 8.43, 14.83], [-4.21, 10.53, 15.99], [-4.21, 8.43, 17.35], [-2.11, 10.53, 17.35], [-2.11, 8.43, 18.71], [-4.21, 10.53, 19.87], [-2.11, 8.43, 22.07], [-4.21, 10.54, 23.21], [-4.22, 8.45, 24.56], [-2.12, 10.53, 24.57], [-2.11, 8.42, 25.89], [-4.19, 10.5, 27.26], [-6.32, 4.22, 7.49], [0.0, 2.11, 8.77], [-8.42, 4.22, 10.1], [-6.32, 6.32, 10.1], [-6.33, 4.22, 11.45], [0.0, 2.11, 12.63], [-6.32, 4.21, 14.83], [0.0, 2.11, 15.99], [0.0, 0.0, 17.35], [-6.32, 6.32, 17.35], [-6.32, 4.21, 18.71], [0.0, 2.11, 19.87], [-6.32, 4.21, 22.07], [0.0, 2.1, 23.23], [-4.21, 12.63, 24.6], [-6.34, 6.31, 24.56], [-6.31, 4.19, 25.94], [0.04, 2.15, 27.15], [2.11, 4.22, 7.49], [0.0, 6.32, 8.77], [0.0, 4.22, 10.1], [2.1, 6.32, 10.1], [2.1, 4.22, 11.45], [0.0, 6.32, 12.63], [-6.32, 8.43, 14.83], [0.0, 6.32, 15.99], [0.0, 4.21, 17.35], [2.11, 6.32, 17.35], [-6.32, 8.43, 18.71], [0.0, 6.32, 19.87], [-6.32, 8.43, 22.07], [0.01, 6.32, 23.23], [0.01, 4.21, 24.56], [2.13, 6.33, 24.59], [2.11, 4.23, 25.91], [-0.06, 6.34, 27.08], [2.11, 8.43, 7.49], [-4.21, 2.11, 8.77], [0.0, 8.43, 10.1], [-2.11, 2.11, 10.1], [2.1, 8.43, 11.45], [-4.21, 2.11, 12.63], [2.11, 8.43, 14.83], [-4.21, 2.11, 15.99], [0.0, 8.43, 17.35], [-2.11, 2.11, 17.35], [2.11, 8.43, 18.71], [-4.21, 2.11, 19.87], [2.11, 8.43, 22.07], [0.0, 10.52, 23.23], [0.01, 8.43, 24.56], [-2.09, 2.09, 24.57], [2.11, 8.42, 25.96], [0.03, 10.5, 27.13], [1.79, 7.28, 53.03], [-0.56, 8.47, 52.92], [-4.27, 10.32, 52.93], [-5.57, 8.34, 51.27], [-1.36, 6.23, 51.27], [-3.47, 7.28, 49.69], [-5.57, 3.08, 49.69], [1.8, 7.28, 48.09], [-2.41, 9.39, 48.09], [-0.3, 8.34, 46.5], [-4.52, 10.44, 46.5], [-5.57, 8.34, 44.92], [-1.36, 6.23, 44.92], [-3.46, 7.28, 43.35], [-5.57, 3.07, 43.35], [1.8, 7.28, 41.75], [-2.41, 9.39, 41.75], [-0.3, 8.34, 40.16], [-4.52, 10.44, 40.16], [-5.57, 8.34, 38.58], [-1.36, 6.23, 38.58], [-3.46, 7.28, 37.01], [-5.57, 3.07, 37.01], [1.8, 7.28, 35.41], [-2.41, 9.39, 35.41], [-0.3, 8.37, 33.83], [-4.51, 10.43, 33.84], [-5.53, 8.28, 32.28], [-1.28, 6.23, 32.26], [-3.5, 7.07, 30.64], [-5.5, 3.44, 30.57], [-2.42, 9.47, 30.42], [-4.53, 5.18, 53.03], [-6.88, 6.36, 52.92], [-2.16, 4.0, 52.93], [-3.46, 2.02, 51.27], [-7.68, 4.13, 51.27], [-1.36, 0.96, 49.69], [0.75, 5.19, 49.69], [-4.52, 5.18, 48.09], [-0.3, 3.07, 48.09], [-6.62, 6.23, 46.5], [-2.41, 4.12, 46.5], [-3.46, 2.02, 44.92], [-7.68, 4.12, 44.92], [-1.36, 0.96, 43.35], [0.75, 5.18, 43.35], [-4.52, 5.18, 41.75], [-0.3, 3.07, 41.75], [-6.62, 6.23, 40.16], [-2.41, 4.12, 40.16], [-3.46, 2.02, 38.58], [-7.68, 4.12, 38.58], [-1.36, 0.96, 37.01], [0.75, 5.18, 37.01], [-4.52, 5.18, 35.41], [-0.3, 3.07, 35.41], [-6.65, 6.2, 33.83], [-2.4, 4.12, 33.82], [-3.51, 2.06, 32.2], [-7.75, 4.12, 32.22], [2.63, 9.09, 30.57], [0.93, 5.33, 30.63], [-0.31, 2.99, 30.44]], "largest_force_eV_per_A": 0.031}, "notes_on_the_results": {"warnings": ["HgCdTe₂'s bare levels, and so the dipole, are those of its partly filled plane, and may be far from a real surface's. So may the line-up, where the crystals hardly bond.", "The joined cell has rearranged, moving an atom of Hg in HgCdTe₂ by 1.4 Å, and another search could end elsewhere.", "Alone, the slab of HgCdTe₂ has rearranged, moving an atom of Hg by 1.4 Å, much as in the joined cell. Its bare levels are that slab's, and the work is measured against it."]}, "run_times": ["structure search with the learned potential PET-MAD and D3 (154 atoms): 217 s on 16 vCPUs (AMD EPYC).", "r²SCAN+rVV10 potentials and edges of a bulk crystal in our DFT code, 2 runs (4 to 6 atoms): 4 s each on 16 vCPUs (AMD EPYC).", "HSE06 band edges of a bulk crystal in our DFT code, 2 runs (4 to 6 atoms): 7 to 8 s each on 16 vCPUs (AMD EPYC).", "r²SCAN+rVV10 relaxation of a slab in our DFT code, 3 runs (64 to 154 atoms): 68 to 803 s each on 16 vCPUs (Intel Xeon).", "r²SCAN+rVV10 single point of a slab in our DFT code, 3 runs (64 to 154 atoms): 21 to 146 s each on 16 vCPUs (AMD EPYC, Intel Xeon)."]}